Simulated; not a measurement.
{"series": "The (0001) films of Ru (hcp), with Cl on the upper face", "what_changes": "the thickness", "about": "These values are gathered from the members' own records, and the series may have further members that aren't given here. A pair of members is compared in the methods that have both. The methods disagree on it if two put it in opposite orders, each by more than any stated margin, and it's otherwise too close to tell if one is within that margin. Signs are counted likewise. A percentage is null where the mean size is within the margin. Agreement between methods doesn't show that they're right.", "quantities": [{"quantity": "the ballistic conductance per area along [11-20], in 1/(fΩ m²)", "methods_and_checks": ["Plane-wave DFT in VASP, for perfect, free-standing cuts through the crystal, relaxed in r²SCAN, and scaled to each other method's lattice. The cover has one atom in every 2 repeats of the bare film, or 7.9 per nm². It's perfectly ordered, so it changes the bands but scatters nothing. Its atoms lie 2.7 Å apart, in rows that are 4.7 Å apart and run at 60° to [11-20] and 30° to [1-100]. Sizes are nominal. The ballistic conductance counts the open channels at 300 K, and isn't a resistivity. It hasn't been checked against measurements."], "members": [{"member": "0.64 nm, of Ru6Cl", "note": "Cl atoms this close in their rows probably repel one another, so they bind more weakly than in a sparser cover, and their overlap may be much of the change in conductance.", "r²SCAN": 1.42, "PBEsol": 1.46, "RPBE": 1.4}, {"member": "1.07 nm, of Ru10Cl", "note": "Cl atoms this close in their rows probably repel one another, so they bind more weakly than in a sparser cover, and their overlap may be much of the change in conductance.", "r²SCAN": 1.33, "PBEsol": 1.35, "RPBE": 1.32}], "agreement": {"margin": 0.04, "all methods": {"on_each_member's_sign": {"agree": 2, "disagree": 0}, "on_each_pair's_order": {"agree": 1, "disagree": 0}}, "PBEsol against r²SCAN": {"on_each_member's_sign": {"agree": 2, "disagree": 0}, "on_each_pair's_order": {"agree": 1, "disagree": 0}, "mean_difference": 0.03, "mean_absolute_difference_as_percent_of_the_mean_size": 2.2, "mean_absolute_difference_in_changes_between_members_as_percent_of_their_mean_size": 22.2}, "RPBE against r²SCAN": {"on_each_member's_sign": {"agree": 2, "disagree": 0}, "on_each_pair's_order": {"agree": 1, "disagree": 0}, "mean_difference": -0.015, "mean_absolute_difference_as_percent_of_the_mean_size": 1.1, "mean_absolute_difference_in_changes_between_members_as_percent_of_their_mean_size": 11.1}}}, {"quantity": "the ballistic conductance per area along [1-100], in 1/(fΩ m²)", "methods_and_checks": ["Plane-wave DFT in VASP, for perfect, free-standing cuts through the crystal, relaxed in r²SCAN, and scaled to each other method's lattice. The cover has one atom in every 2 repeats of the bare film, or 7.9 per nm². It's perfectly ordered, so it changes the bands but scatters nothing. Its atoms lie 2.7 Å apart, in rows that are 4.7 Å apart and run at 60° to [11-20] and 30° to [1-100]. Sizes are nominal. The ballistic conductance counts the open channels at 300 K, and isn't a resistivity. It hasn't been checked against measurements."], "members": [{"member": "0.64 nm, of Ru6Cl", "note": "Cl atoms this close in their rows probably repel one another, so they bind more weakly than in a sparser cover, and their overlap may be much of the change in conductance.", "r²SCAN": 1.45, "PBEsol": 1.49, "RPBE": 1.43}, {"member": "1.07 nm, of Ru10Cl", "note": "Cl atoms this close in their rows probably repel one another, so they bind more weakly than in a sparser cover, and their overlap may be much of the change in conductance.", "r²SCAN": 1.43, "PBEsol": 1.45, "RPBE": 1.41}], "agreement": {"margin": 0.04, "all methods": {"on_each_member's_sign": {"agree": 2, "disagree": 0}, "on_each_pair's_order": {"agree": 0, "disagree": 0, "too_close_to_tell": 1}}, "PBEsol against r²SCAN": {"on_each_member's_sign": {"agree": 2, "disagree": 0}, "on_each_pair's_order": {"agree": 0, "disagree": 0, "too_close_to_tell": 1}, "mean_difference": 0.03, "mean_absolute_difference_as_percent_of_the_mean_size": 2.1, "mean_absolute_difference_in_changes_between_members_as_percent_of_their_mean_size": null}, "RPBE against r²SCAN": {"on_each_member's_sign": {"agree": 2, "disagree": 0}, "on_each_pair's_order": {"agree": 0, "disagree": 0, "too_close_to_tell": 1}, "mean_difference": -0.02, "mean_absolute_difference_as_percent_of_the_mean_size": 1.4, "mean_absolute_difference_in_changes_between_members_as_percent_of_their_mean_size": null}}}, {"quantity": "the adsorption energy over half a molecule, in eV", "methods_and_checks": ["Plane-wave DFT in VASP, for perfect, free-standing cuts through the crystal, relaxed in r²SCAN, and scaled to each other method's lattice. The cover has one atom in every 2 repeats of the bare film, or 7.9 per nm². It's perfectly ordered, so it changes the bands but scatters nothing. Its atoms lie 2.7 Å apart, in rows that are 4.7 Å apart and run at 60° to [11-20] and 30° to [1-100]. Sizes are nominal. The ballistic conductance counts the open channels at 300 K, and isn't a resistivity. It hasn't been checked against measurements."], "members": [{"member": "0.64 nm, of Ru6Cl", "note": "Cl atoms this close in their rows probably repel one another, so they bind more weakly than in a sparser cover, and their overlap may be much of the change in conductance.", "r²SCAN": -1.7, "PBEsol": -1.77, "RPBE": -1.23}, {"member": "1.07 nm, of Ru10Cl", "note": "Cl atoms this close in their rows probably repel one another, so they bind more weakly than in a sparser cover, and their overlap may be much of the change in conductance.", "r²SCAN": -1.79, "PBEsol": -1.86, "RPBE": -1.31}], "agreement": {"margin": 0.03, "all methods": {"on_each_member's_sign": {"agree": 2, "disagree": 0}, "on_each_pair's_order": {"agree": 1, "disagree": 0}}, "PBEsol against r²SCAN": {"on_each_member's_sign": {"agree": 2, "disagree": 0}, "on_each_pair's_order": {"agree": 1, "disagree": 0}, "mean_difference": -0.07, "mean_absolute_difference_as_percent_of_the_mean_size": 4.0, "mean_absolute_difference_in_changes_between_members_as_percent_of_their_mean_size": 0.0}, "RPBE against r²SCAN": {"on_each_member's_sign": {"agree": 2, "disagree": 0}, "on_each_pair's_order": {"agree": 1, "disagree": 0}, "mean_difference": 0.475, "mean_absolute_difference_as_percent_of_the_mean_size": 27.2, "mean_absolute_difference_in_changes_between_members_as_percent_of_their_mean_size": 11.1}}}]}